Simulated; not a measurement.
{"formula": "YNi8Si3", "space_group": "C2/c", "property": "orbital make-up of the electronic states", "method": {"name": "r²SCAN, with Löwdin's projections of the states", "program": "our DFT code", "known_error": "In our tests on 61 crystals, our DFT code and VASP agreed within 0.05 eV on a centre and 1 point on a share nine times in ten, but another choice of orbitals often changes a share by 10 to 60% of itself, and typically moves a centre by 0.1 eV, or by 0.3 for an early metal's d and 0.7 for a metal's p."}, "notes": ["Our DFT code projects the states on free atoms' orbitals, made orthogonal by Löwdin's method, and our own script averages over energy, so counts and shares are approximate.", "A shell's centre is the mean energy of the middle 80% of its filled states, over all its element's atoms, and its marks are the means around their 10% and 90% points. Its count includes its share of the bonds, so a formally empty shell has one too.", "Energies are from the Fermi level, and states are counted down to −12 eV, or −17 for Y 4d and Si 3p. A shell may have gaps between its marks, so its centre is a mean and needn't be a level. Weight in a distant band can pull a mark far out, and the centre too.", "Densities of states are of both spins, and are converged to about 5%, except beside narrow peaks and in dips. Those at the Fermi level are averaged over about 0.1 eV, so beside a steep edge they take in its tail.", "The rest of the states lies in shells that aren't named, such as most elements' outer s, or in no orbital, as between the atoms. Most metals' empty p shells aren't projected on, so their neighbours' counts and shares take in part of that weight.", "The d shell of Y is wide enough to take in part of the neighbours' states, so its weight in the filled states and at the Fermi level can be too high."], "values": {"filled_shells": {"Y 4d": {"electrons_per_atom": 2.2, "centre_eV": -3.06, "lower_mark_eV": -7.3, "upper_mark_eV": -0.6}, "Ni 3d": {"electrons_per_atom": 8.9, "centre_eV": -2.17, "lower_mark_eV": -4.1, "upper_mark_eV": -0.7}, "Si 3p": {"electrons_per_atom": 3.1, "centre_eV": -4.64, "lower_mark_eV": -7.2, "upper_mark_eV": -1.5}}, "states_at_the_fermi_level_per_eV_per_atom": 0.68, "mean_states_per_eV_per_atom_in_ranges_from_the_fermi_level": {"−1.5 to 0 eV": 1.45, "−0.3 to 0 eV": 0.84, "0 to 0.3 eV": 0.57, "0 to 1.5 eV": 0.45}, "shares_at_the_fermi_level_percent": {"Ni 3d": 71, "Si 3p": 13, "Y 4d": 6, "the rest": 10}, "states_at_the_fermi_level_per_eV_per_atom_of_its_element": {"Y 4d": 0.46, "Ni 3d": 0.73, "Si 3p": 0.37}}, "structure": {"cell": {"a": 6.253, "b": 13.534, "c": 7.421, "beta": 113.64}, "sites": [["Y", "4e", 0, 0.3679, 0.25], ["Ni", "4a", 0, 0, 0], ["Ni", "4e", 0, 0.8779, 0.25], ["Ni", "8f", 0.0287, 0.168, 0.4206], ["Ni", "8f", 0.136, 0.425, 0.9305], ["Ni", "8f", 0.1411, 0.2907, 0.6707], ["Si", "4c", 0.25, 0.25, 0], ["Si", "8f", 0.2304, 0.0459, 0.3249]], "relaxed_in": "r²SCAN", "starting_structure": "a guess, made by putting other elements into another crystal's structure, and relaxing or resizing it with learned potentials"}, "ground_state": {"method": "r²SCAN", "program": "our DFT code", "energy_above_hull_meV_per_atom": 2, "magnetic_order": "none"}, "notes_on_the_results": {"notes": ["Within 1.5 eV of the Fermi level the density of states, per eV and atom and averaged over about 0.1 eV, is highest (2.06) at −1.40 eV. Within 1.5 eV of the Fermi level it is lowest (0.23) at +1.45 eV."]}, "run_times": {"this_property": ["Our DFT code, r²SCAN single point with density of states (24 atoms, 294 k-points, 1,690-point k-mesh for the density of states): 3.8 min on 16 vCPUs (Intel Xeon)."]}}